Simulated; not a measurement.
{"series": "Adsorption of SiHCl3 on the bare nonpolar faces of hexagonal semiconductors", "what_changes": "the compound", "about": "These values are gathered from the members' own records, and the series may have further members that aren't given here. A pair of members is compared in the methods that have both. The methods disagree on it if two put it in opposite orders, each by more than any stated margin, and it's otherwise too close to tell if one is within that margin. Signs are counted likewise. A percentage is null where the mean size is within the margin. Agreement between methods doesn't show that they're right.", "quantities": [{"quantity": "adsorption energy, in eV", "methods_and_checks": ["Plane-wave PAW DFT, with one adsorbate in a periodic slab's cell. A learned potential proposed the poses, r²SCAN+rVV10 relaxed the best, and the other functionals took its lowest structure, which they relaxed again on metals and left as it was elsewhere, so another form may be lower in them. Each value is for the lowest structure found in which the adsorbate stays whole, counted from the clean slab and the free adsorbate, and is negative for binding. A member that reacted in every start, or in effect in its lowest structure, is missing. Reactions weren't searched for and no barrier was calculated, so a member with no remark on a lower product may be only metastable too. Members can also differ in their cell, as each one's coverage shows, and unlike surfaces in their slab's thickness and in how fully they're ended."], "members": [{"member": "bare AlN(10-10)", "note": "1.1 per nm²; Si bonded to the surface's N at 1.72 Å, with 1 Si–Cl bond much stretched; the search also met a lower product of a reaction, at -3.78 eV in r²SCAN+rVV10; its class is unchecked against measurements; its own record has a doubt", "r²SCAN+rVV10": -3.03, "rev-vdW-DF2": -2.74, "RPBE-D3": -2.76, "HSE06-D3": -3.35, "ωB97M-V": -3.06}, {"member": "bare GaN(10-10)", "note": "1.0 per nm²; Cl partly bonded to the surface's Ga at 2.77 Å; the search also met a lower product of a reaction, at -3.16 eV in r²SCAN+rVV10; its class is unchecked against measurements", "r²SCAN+rVV10": -0.74, "rev-vdW-DF2": -0.6, "RPBE-D3": -0.58, "HSE06-D3": -0.88, "ωB97M-V": -0.79}, {"member": "bare wurtzite ZnO(10-10)", "note": "0.7 per nm²; Si bonded to the surface's O at 1.65 Å; the search also met a lower product of a reaction, at -2.80 eV in r²SCAN+rVV10; its class is unchecked against measurements", "r²SCAN+rVV10": -2.01, "rev-vdW-DF2": -1.69, "RPBE-D3": -1.79, "HSE06-D3": -2.19, "ωB97M-V": -2.06}], "agreement": {"margin": 0.05, "all methods": {"on_each_member's_sign": {"agree": 3, "disagree": 0}, "on_each_pair's_order": {"agree": 3, "disagree": 0}}, "rev-vdW-DF2 against r²SCAN+rVV10": {"on_each_member's_sign": {"agree": 3, "disagree": 0}, "on_each_pair's_order": {"agree": 3, "disagree": 0}, "mean_difference": 0.25, "mean_absolute_difference_as_percent_of_the_mean_size": 13.0, "mean_absolute_difference_in_changes_between_members_as_percent_of_their_mean_size": 7.9}, "RPBE-D3 against r²SCAN+rVV10": {"on_each_member's_sign": {"agree": 3, "disagree": 0}, "on_each_pair's_order": {"agree": 3, "disagree": 0}, "mean_difference": 0.217, "mean_absolute_difference_as_percent_of_the_mean_size": 11.2, "mean_absolute_difference_in_changes_between_members_as_percent_of_their_mean_size": 4.8}, "HSE06-D3 against r²SCAN+rVV10": {"on_each_member's_sign": {"agree": 3, "disagree": 0}, "on_each_pair's_order": {"agree": 3, "disagree": 0}, "mean_difference": -0.213, "mean_absolute_difference_as_percent_of_the_mean_size": 11.1, "mean_absolute_difference_in_changes_between_members_as_percent_of_their_mean_size": 7.9}, "ωB97M-V against r²SCAN+rVV10": {"on_each_member's_sign": {"agree": 3, "disagree": 0}, "on_each_pair's_order": {"agree": 3, "disagree": 0}, "mean_difference": -0.0433, "mean_absolute_difference_as_percent_of_the_mean_size": 2.2, "mean_absolute_difference_in_changes_between_members_as_percent_of_their_mean_size": 0.9}}}]}